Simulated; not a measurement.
{"series": "Wet etching by water, helped by NH₃, with 3 further water molecules: Si(SiH₃)–H, with H or F on the centre", "what_changes": "the number of F groups on the centre", "about": "These values are gathered from the members' own records, and the series may have further members that aren't given here. A pair of members is compared in the methods that have both. The methods disagree on it if two put it in opposite orders, each by more than any stated margin, and it's otherwise too close to tell if one is within that margin. Signs are counted likewise. A percentage is null where the mean size is within the margin. Agreement between methods doesn't show that they're right.", "quantities": [{"quantity": "the free-energy barrier at 25 °C, in kJ/mol, as the largest rise from the separate reactants, their complex or an intermediate", "methods_and_checks": ["Each cluster is a free molecule, whose name gives the bond that breaks after a dash, or as atoms 1 and 2 of its SMILES, and one step's rate isn't a film's etch rate. The functionals' values are def2-TZVPD single points by PySCF 2.15.1, in SMD water unless another continuum is named, on B3LYP-D4's structures, which a learned potential proposed, and with B3LYP-D4's vibrations. Any CCSD(T) is Psi4 1.11's DLPNO, with MP2's correction to the basis limit and ωB97M-V's solvation. The separate reactants are the cluster alone, and the etchant with its waters, each at 1 mol/L but for water, which is pure. Every method's barrier is along the path whose top is the lowest found by ωB97M-V, though it may start from a minimum beside that path, and every method's highest free energy is on that same path, which needn't be the lowest by the other methods. These calculations missed their check against measurements. ωB97M-V's barriers are 13 kJ/mol (17%) off on average for molecules in water, and order 49 of 53 clearly different pairs rightly, but its differences are about as far off as the measured ones are large. Against films' etch rates it's 27 kJ/mol (30%) off for Si, Ge and their compounds, and 44 (54%) too low for metals' oxides. It orders only 24 of 35 clear pairs of films rightly, and wrongly makes nitride faster than silica in dilute HF, and Ge slower than Si in H₂O₂.", "Water's own path also runs in such a bath, so a barrier above water's doesn't mean that this etchant slows the step."], "members": [{"member": "SiH₂(SiH₃)–H", "note": "Associative.", "ωB97M-V": 92.4, "PBE0-D3(BJ)": 80.2, "r²SCAN-D4": 73.5, "LC-ωPBE-D3(BJ)": 89.8, "CCSD(T)": 104.1, "ωB97M-V in C-PCM": 92.8}, {"member": "Si(SiH₃)F₂–H", "note": "Associative.", "ωB97M-V": 62.4, "PBE0-D3(BJ)": 50.3, "r²SCAN-D4": 39.8, "LC-ωPBE-D3(BJ)": 65.2, "CCSD(T)": 61.3, "ωB97M-V in C-PCM": 57.2}], "agreement": {"margin": 4.0, "all methods": {"on_each_member's_sign": {"agree": 2, "disagree": 0}, "on_each_pair's_order": {"agree": 1, "disagree": 0}}, "PBE0-D3(BJ) against ωB97M-V": {"on_each_member's_sign": {"agree": 2, "disagree": 0}, "on_each_pair's_order": {"agree": 1, "disagree": 0}, "mean_difference": -12.2, "mean_absolute_difference_as_percent_of_the_mean_size": 15.7, "mean_absolute_difference_in_changes_between_members_as_percent_of_their_mean_size": 0.3}, "r²SCAN-D4 against ωB97M-V": {"on_each_member's_sign": {"agree": 2, "disagree": 0}, "on_each_pair's_order": {"agree": 1, "disagree": 0}, "mean_difference": -20.8, "mean_absolute_difference_as_percent_of_the_mean_size": 26.8, "mean_absolute_difference_in_changes_between_members_as_percent_of_their_mean_size": 12.3}, "LC-ωPBE-D3(BJ) against ωB97M-V": {"on_each_member's_sign": {"agree": 2, "disagree": 0}, "on_each_pair's_order": {"agree": 1, "disagree": 0}, "mean_difference": 0.1, "mean_absolute_difference_as_percent_of_the_mean_size": 3.5, "mean_absolute_difference_in_changes_between_members_as_percent_of_their_mean_size": 18.0}, "CCSD(T) against ωB97M-V": {"on_each_member's_sign": {"agree": 2, "disagree": 0}, "on_each_pair's_order": {"agree": 1, "disagree": 0}, "mean_difference": 5.3, "mean_absolute_difference_as_percent_of_the_mean_size": 8.3, "mean_absolute_difference_in_changes_between_members_as_percent_of_their_mean_size": 42.7}, "ωB97M-V in C-PCM against ωB97M-V": {"on_each_member's_sign": {"agree": 2, "disagree": 0}, "on_each_pair's_order": {"agree": 1, "disagree": 0}, "mean_difference": -2.4, "mean_absolute_difference_as_percent_of_the_mean_size": 3.6, "mean_absolute_difference_in_changes_between_members_as_percent_of_their_mean_size": 18.7}}}, {"quantity": "the path's highest free energy above the separate reactants at 25 °C, in kJ/mol", "methods_and_checks": ["Each cluster is a free molecule, whose name gives the bond that breaks after a dash, or as atoms 1 and 2 of its SMILES, and one step's rate isn't a film's etch rate. The functionals' values are def2-TZVPD single points by PySCF 2.15.1, in SMD water unless another continuum is named, on B3LYP-D4's structures, which a learned potential proposed, and with B3LYP-D4's vibrations. Any CCSD(T) is Psi4 1.11's DLPNO, with MP2's correction to the basis limit and ωB97M-V's solvation. The separate reactants are the cluster alone, and the etchant with its waters, each at 1 mol/L but for water, which is pure. Every method's barrier is along the path whose top is the lowest found by ωB97M-V, though it may start from a minimum beside that path, and every method's highest free energy is on that same path, which needn't be the lowest by the other methods. These calculations missed their check against measurements. ωB97M-V's barriers are 13 kJ/mol (17%) off on average for molecules in water, and order 49 of 53 clearly different pairs rightly, but its differences are about as far off as the measured ones are large. Against films' etch rates it's 27 kJ/mol (30%) off for Si, Ge and their compounds, and 44 (54%) too low for metals' oxides. It orders only 24 of 35 clear pairs of films rightly, and wrongly makes nitride faster than silica in dilute HF, and Ge slower than Si in H₂O₂.", "Water's own path also runs in such a bath, so a barrier above water's doesn't mean that this etchant slows the step."], "members": [{"member": "SiH₂(SiH₃)–H", "ωB97M-V": 92.4, "PBE0-D3(BJ)": 80.2, "r²SCAN-D4": 73.5, "LC-ωPBE-D3(BJ)": 89.8, "CCSD(T)": 104.1, "ωB97M-V in C-PCM": 92.8}, {"member": "Si(SiH₃)F₂–H", "ωB97M-V": 40.5, "PBE0-D3(BJ)": 29.6, "r²SCAN-D4": 23.2, "LC-ωPBE-D3(BJ)": 40.7, "CCSD(T)": 52.3, "ωB97M-V in C-PCM": 42.4}], "agreement": {"margin": 4.0, "all methods": {"on_each_member's_sign": {"agree": 2, "disagree": 0}, "on_each_pair's_order": {"agree": 1, "disagree": 0}}, "PBE0-D3(BJ) against ωB97M-V": {"on_each_member's_sign": {"agree": 2, "disagree": 0}, "on_each_pair's_order": {"agree": 1, "disagree": 0}, "mean_difference": -11.6, "mean_absolute_difference_as_percent_of_the_mean_size": 17.4, "mean_absolute_difference_in_changes_between_members_as_percent_of_their_mean_size": 2.5}, "r²SCAN-D4 against ωB97M-V": {"on_each_member's_sign": {"agree": 2, "disagree": 0}, "on_each_pair's_order": {"agree": 1, "disagree": 0}, "mean_difference": -18.1, "mean_absolute_difference_as_percent_of_the_mean_size": 27.2, "mean_absolute_difference_in_changes_between_members_as_percent_of_their_mean_size": 3.1}, "LC-ωPBE-D3(BJ) against ωB97M-V": {"on_each_member's_sign": {"agree": 2, "disagree": 0}, "on_each_pair's_order": {"agree": 1, "disagree": 0}, "mean_difference": -1.2, "mean_absolute_difference_as_percent_of_the_mean_size": 2.1, "mean_absolute_difference_in_changes_between_members_as_percent_of_their_mean_size": 5.4}, "CCSD(T) against ωB97M-V": {"on_each_member's_sign": {"agree": 2, "disagree": 0}, "on_each_pair's_order": {"agree": 1, "disagree": 0}, "mean_difference": 11.7, "mean_absolute_difference_as_percent_of_the_mean_size": 17.7, "mean_absolute_difference_in_changes_between_members_as_percent_of_their_mean_size": 0.2}, "ωB97M-V in C-PCM against ωB97M-V": {"on_each_member's_sign": {"agree": 2, "disagree": 0}, "on_each_pair's_order": {"agree": 1, "disagree": 0}, "mean_difference": 1.15, "mean_absolute_difference_as_percent_of_the_mean_size": 1.7, "mean_absolute_difference_in_changes_between_members_as_percent_of_their_mean_size": 2.9}}}]}